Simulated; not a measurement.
{"material": "Cmcm DyCl₃(001) on Pnma YScO₃(001)", "family": "junctions of semiconductors and insulators", "design": {"substrate": "YScO3", "film": "DyCl3", "fit": 1}, "method": "One abrupt interface between two stoichiometric slabs in vacuum, at 0 K, with the film strained to the substrate. Indices are on the axes of each space group's standard setting. Each crystal was relaxed beforehand in r²SCAN+rVV10 in VASP. The learned potential PET-MAD ranked its faces and endings, and with D3 chose the arrangement, and but for magnetic metals and some other magnets set the film's thinning and inner displacements and each slab's far face, which DFT holds as they are. r²SCAN+rVV10 in our DFT code (PAW, 480 eV, dipole correction) relaxed up to 6 Å on each side of the interface, and the same atoms of each slab alone, for up to three pairs of endings. The values are those of the pair with the highest work of separation less the cost of its two cuts, which is the potential's less what the bare slabs gain in DFT. Band edges are those of the unstrained bulk crystals in HSE06, plus any spin–orbit shift from r²SCAN in VASP, lined up by the atoms' potentials in each slab's middle, and followed to the interface along any field there.", "check_against_measurements": {"summary": "The valence offsets were compared with published measurements on 103 pairs, whatever face was measured, and the conduction offsets on 40, many of them derived from measured gaps. They were 0.91 and 0.93 eV off (root mean square). Half of the valence offsets were within 0.38 eV, but 19 missed by over 1 eV, and the worst by 3.9 eV. Sorted afterwards, those with a face that is said to be made neutral by a partly filled plane, or with a warning of a field, did no better than predicting no change, and those with a gap of over 6 eV were about 1.2 eV off. The work and the dipole are unchecked. About a fifth of the library was added after this comparison: most of its magnets, ordered alloys and semimetals, every crystal of over 24 atoms, and those with Pr, Nd or a noble gas.", "properties": {"valence offset": {"bar": "missed, with a mean error in a change of 0.92 eV, against a bar of 0.35 and 1.76 for predicting no change", "least_change_taken_as_resolved": "0.95 eV"}, "conduction offset": {"bar": "missed, with a mean error in a change of 0.70 eV, against a bar of 0.35 and 1.42 for predicting no change", "least_change_taken_as_resolved": "0.95 eV"}}}, "known_limit": "Where our DFT code holds a lanthanide's 4f shell in the core, it uses pslibrary's PAW files with an added f projector. That projector was set by agreement with VASP, so a repeat in VASP isn't wholly independent.", "warnings": ["The 4f electrons of Dy are held in the core, as for a trivalent atom, by pslibrary's PAW files with an added f projector that was set by agreement with VASP.", "Nothing tests how far the two crystals would react in time, or whether this interface could be grown. Other faces, endings or oxygen contents can give very different values."], "substrate": {"formula": "YScO3", "space_group": "Pnma", "lattice_lengths_A": [5.715, 7.888, 5.417], "face": "(001)", "cells_in_the_ending": 1, "outer_planes_before_relaxing": "O₂, O at 0.3 Å, Y₂Sc₂ at 1.0 Å, O at 1.7 Å", "on_the_relaxed_bare_face": "each element's outermost atom lies at a depth of 0.0 Å for O, 0.7 Å for Y and 0.8 Å for Sc", "hse06_gap_eV": 6.3, "r2scan_rvv10_gap_without_spin_orbit_coupling_eV": 5.03, "spin_orbit_coupling_included": true, "bare_ionisation_energy_eV": 6.7, "bare_electron_affinity_eV": 0.39}, "film": {"formula": "DyCl3", "space_group": "Cmcm", "lattice_lengths_A": [3.777, 11.799, 8.463], "face": "(001)", "cells_in_the_ending": 1, "outer_planes_before_relaxing": "Cl, DyCl at 1.6 Å", "on_the_relaxed_bare_face": "each element's outermost atom lies at a depth of 0.0 Å for Cl and 1.6 Å for Dy", "note": "The lattice lengths are the unstrained crystal's, and the bare levels the strained film's.", "hse06_gap_eV": 4.78, "r2scan_rvv10_gap_without_spin_orbit_coupling_eV": 3.98, "spin_orbit_coupling_included": true, "bare_ionisation_energy_eV": 8.63, "bare_electron_affinity_eV": 3.84}, "fit": "4 cells of DyCl₃(001) on 2 of YScO₃(001), with [100] along [010], in 90.2 Å² and 220 atoms; the film is strained by +4.4% and −3.1% in the plane and −1.4% along its normal", "values": {"valence_offset_eV": 0.37, "conduction_offset_eV": -1.15, "work_of_separation_J_per_m2": 1.04, "shortest_distance_across_A": 2.22, "interface_dipole_eV": 2.3, "alignment": "straddling (type I), with the lower conduction edge in DyCl₃ and the higher valence edge in DyCl₃"}, "standard_errors": {}, "definitions": {"valence_offset_eV": "The film's valence edge less the substrate's.", "conduction_offset_eV": "The film's conduction edge less the substrate's.", "work_of_separation_J_per_m2": "The energy to part the interface into two relaxed slabs, with the film still strained.", "shortest_distance_across_A": "The shortest distance between an atom of the substrate and one of the film.", "interface_dipole_eV": "How far joining raises the film's levels against the substrate's, from where a common vacuum level puts them."}, "search": ["the learned potential PET-MAD, with D3's dispersion, relaxed 32 placings, and has a work of separation of 1.05 J/m² for this one", "YScO₃ ends, before relaxing and in one cell of its face, in O₂, O at 0.3 Å, Y₂Sc₂ at 1.0 Å, O at 1.7 Å", "DyCl₃ ends, before relaxing and in one cell of its face, in Cl, DyCl at 1.6 Å", "the potential has no spin, and was given Y in place of Dy"], "other_endings": [], "bonding": "shortest distance across 2.22 Å (Dy–O, the film's atom first); contacts within 1.17 times their covalent radii and 0.7 Å of both atoms' shortest: Dy–O 4.4 per nm² at 2.22–2.33 Å, Cl–Sc 4.4 per nm² at 2.61–2.82 Å, Cl–Y 4.4 per nm² at 2.65–2.73 Å", "structure": {"cell_A": [[0.0, 7.888, 0.0], [-11.43, 0.0, 0.0], [0.0, 0.0, 51.84]], "symbols": "O O O Y Sc Sc Y O O O O O O Y Sc Sc Y O O O O O O Y Sc Sc Y O O O O O O Y Sc Sc Y O O O O O O Y Sc Sc Y O O O O O O Y Sc Sc Y O O O O O O Y Sc Sc Y O O O O O O Y Sc Sc Y O O O O O O Y Sc Sc Y O O O O O O Y Sc Sc Y O O O O O O Y Sc Sc Y O O O O O O Y Sc Sc Y O O O O O O Y Sc Sc Y O O O O O O Y Sc Sc Y O O O Cl Dy Cl Cl Cl Dy Cl Cl Cl Dy Cl Cl Cl Dy Cl Cl Cl Dy Cl Cl Cl Dy Cl Cl Cl Dy Cl Cl Cl Dy Cl Cl Cl Dy Cl Cl Cl Dy Cl Cl Cl Dy Cl Cl Cl Dy Cl Cl Cl Dy Cl Cl Cl Dy Cl Cl Cl Dy Cl Cl Cl Dy Cl Cl Cl Dy Cl Cl Cl Dy Cl Cl Cl Dy Cl Cl Cl Dy Cl Cl", "substrate_atoms": 140, "positions_from_the_learned_potential_A": [[-3.63, 3.76, 6.53], [-3.62, 0.18, 6.53], [-5.39, 5.92, 6.8], [-2.64, 1.97, 7.27], [-5.49, 7.85, 7.32], [-5.49, 3.98, 7.31], [-3.11, 5.92, 7.3], [-0.37, 1.97, 7.56], [-1.65, 4.49, 8.38], [-1.65, 7.34, 8.39], [-4.63, 4.36, 9.07], [-4.63, 7.46, 9.07], [-3.18, 1.97, 9.34], [-0.36, 5.91, 9.85], [-2.81, 7.87, 10.02], [-2.81, 3.96, 10.02], [-5.33, 1.97, 10.13], [-2.52, 5.92, 10.72], [-1.1, 3.38, 11.06], [-1.1, 0.57, 11.06], [-3.96, 3.41, 11.69], [-3.96, 0.53, 11.69], [-5.39, 5.92, 12.02], [-2.49, 1.97, 12.61], [-5.71, 0.0, 12.72], [-5.71, 3.94, 12.72], [-3.22, 5.92, 12.82], [-0.33, 1.97, 13.42], [-1.76, 4.48, 13.74], [-1.76, 7.36, 13.74], [-4.61, 4.48, 14.4], [-4.61, 7.36, 14.4], [-3.18, 1.97, 14.72], [-0.36, 5.92, 15.32], [-2.86, 0.0, 15.43], [-2.86, 3.94, 15.43], [-5.35, 1.97, 15.53], [-2.53, 5.92, 16.13], [-1.1, 3.41, 16.45], [-1.1, 0.53, 16.45], [-3.96, 3.41, 17.11], [-3.96, 0.53, 17.11], [-5.39, 5.92, 17.43], [-2.49, 1.97, 18.03], [-5.71, 0.0, 18.13], [-5.71, 3.94, 18.13], [-3.22, 5.92, 18.24], [-0.33, 1.97, 18.84], [-1.76, 4.48, 19.16], [-1.76, 7.36, 19.16], [-4.63, 4.44, 19.84], [-4.6, 7.27, 19.78], [-3.18, 1.97, 20.18], [-0.34, 5.92, 20.8], [-2.92, 7.85, 20.81], [-2.86, 3.94, 20.76], [-5.38, 2.09, 21.04], [-2.53, 5.89, 21.48], [-1.12, 3.45, 21.87], [-1.11, 0.28, 21.83], [-3.95, 3.6, 22.55], [-4.05, 0.66, 22.41], [-5.32, 6.07, 23.01], [-2.49, 2.03, 23.28], [-5.68, 0.2, 23.61], [-5.9, 4.12, 23.64], [-2.98, 5.52, 23.56], [-0.34, 1.77, 23.81], [-1.9, 3.79, 24.61], [-1.79, 6.98, 24.72], [-9.34, 3.76, 6.53], [-9.34, 0.18, 6.53], [-11.1, 5.92, 6.8], [-8.35, 1.97, 7.27], [-11.21, 7.85, 7.32], [-11.21, 3.98, 7.31], [-8.82, 5.92, 7.3], [-6.08, 1.97, 7.56], [-7.37, 4.49, 8.38], [-7.36, 7.34, 8.39], [-10.35, 4.36, 9.07], [-10.34, 7.46, 9.07], [-8.9, 1.97, 9.34], [-6.07, 5.91, 9.85], [-8.53, 7.87, 10.02], [-8.53, 3.96, 10.02], [-11.05, 1.97, 10.13], [-8.23, 5.92, 10.72], [-6.82, 3.38, 11.06], [-6.82, 0.57, 11.06], [-9.67, 3.41, 11.69], [-9.67, 0.53, 11.69], [-11.1, 5.92, 12.02], [-8.21, 1.97, 12.61], [0.0, 0.0, 12.72], [0.0, 3.94, 12.72], [-8.94, 5.92, 12.82], [-6.04, 1.97, 13.42], [-7.47, 4.48, 13.74], [-7.47, 7.36, 13.74], [-10.33, 4.48, 14.4], [-10.33, 7.36, 14.4], [-8.9, 1.97, 14.72], [-6.08, 5.92, 15.32], [-8.57, 0.0, 15.43], [-8.57, 3.94, 15.43], [-11.07, 1.97, 15.53], [-8.25, 5.92, 16.13], [-6.82, 3.41, 16.45], [-6.82, 0.53, 16.45], [-9.67, 3.41, 17.11], [-9.67, 0.53, 17.11], [-11.1, 5.92, 17.43], [-8.21, 1.97, 18.03], [0.0, 0.0, 18.13], [0.0, 3.94, 18.13], [-8.94, 5.92, 18.24], [-6.04, 1.97, 18.84], [-7.47, 4.48, 19.16], [-7.47, 7.36, 19.16], [-10.31, 4.55, 19.78], [-10.34, 7.38, 19.83], [-8.89, 1.97, 20.18], [-6.05, 5.91, 20.8], [-8.57, 0.0, 20.76], [-8.63, 3.98, 20.81], [-11.1, 1.86, 21.04], [-8.24, 5.95, 21.48], [-6.83, 3.66, 21.84], [-6.83, 0.5, 21.88], [-9.77, 3.29, 22.42], [-9.67, 0.34, 22.55], [-11.04, 5.76, 23.01], [-8.2, 1.92, 23.27], [-0.18, 7.72, 23.63], [-11.39, 3.75, 23.62], [-8.7, 6.31, 23.56], [-6.06, 2.17, 23.83], [-7.5, 4.86, 24.73], [-7.61, 0.15, 24.61], [-8.85, 2.97, 45.31], [-7.91, 1.0, 43.66], [-6.03, 2.97, 43.78], [-9.15, 2.97, 42.13], [-6.79, 1.0, 41.05], [-8.06, 2.97, 39.5], [-9.86, 1.0, 39.49], [-6.79, 1.01, 37.96], [-9.14, 2.97, 36.86], [-7.87, 1.01, 35.32], [-6.06, 2.98, 35.32], [-9.14, 2.97, 33.78], [-6.79, 1.01, 32.69], [-8.06, 2.97, 31.15], [-9.86, 1.0, 31.15], [-6.86, 0.91, 29.62], [-9.18, 2.92, 28.51], [-8.09, 0.72, 26.81], [-6.26, 2.61, 26.94], [-9.47, 2.83, 25.49], [-3.13, 1.0, 45.31], [-2.2, 6.92, 43.66], [-0.32, 1.0, 43.78], [-3.44, 1.0, 42.13], [-1.07, 6.91, 41.05], [-2.34, 1.0, 39.5], [-4.15, 6.92, 39.49], [-1.07, 6.92, 37.96], [-3.42, 1.0, 36.86], [-2.15, 6.93, 35.32], [-0.35, 1.01, 35.32], [-3.42, 1.0, 33.78], [-1.07, 6.93, 32.69], [-2.34, 1.0, 31.15], [-4.15, 6.92, 31.15], [-1.02, 7.01, 29.59], [-3.46, 1.05, 28.51], [-2.06, 7.13, 26.91], [-0.55, 1.35, 26.93], [-3.77, 1.12, 25.49], [-8.85, 6.92, 45.31], [-7.91, 4.94, 43.66], [-6.03, 6.91, 43.78], [-9.15, 6.92, 42.13], [-6.79, 4.94, 41.05], [-8.06, 6.91, 39.5], [-9.86, 4.95, 39.49], [-6.79, 4.95, 37.96], [-9.14, 6.92, 36.86], [-7.87, 4.95, 35.32], [-6.06, 6.92, 35.32], [-9.14, 6.92, 33.78], [-6.79, 4.95, 32.69], [-8.06, 6.91, 31.15], [-9.86, 4.95, 31.15], [-6.74, 4.84, 29.6], [-9.13, 6.71, 28.47], [-7.77, 4.72, 26.91], [-6.15, 6.89, 27.0], [-10.13, 7.08, 25.67], [-3.13, 4.94, 45.31], [-2.2, 2.97, 43.66], [-0.32, 4.94, 43.78], [-3.44, 4.94, 42.13], [-1.07, 2.97, 41.05], [-2.34, 4.94, 39.5], [-4.15, 2.97, 39.49], [-1.07, 2.98, 37.96], [-3.42, 4.95, 36.86], [-2.15, 2.98, 35.32], [-0.35, 4.95, 35.32], [-3.42, 4.95, 33.78], [-1.07, 2.98, 32.69], [-2.34, 4.94, 31.15], [-4.15, 2.97, 31.15], [-1.15, 3.05, 29.61], [-3.42, 5.14, 28.48], [-2.38, 3.23, 26.82], [-0.44, 4.95, 26.99], [-4.41, 4.76, 25.67]], "relaxed_positions_A": [[-3.63, 3.76, 6.53], [-3.62, 0.18, 6.53], [-5.39, 5.92, 6.8], [-2.64, 1.97, 7.27], [-5.49, 7.85, 7.32], [-5.49, 3.98, 7.31], [-3.11, 5.92, 7.3], [-0.37, 1.97, 7.56], [-1.65, 4.49, 8.38], [-1.65, 7.34, 8.39], [-4.63, 4.36, 9.07], [-4.63, 7.46, 9.07], [-3.18, 1.97, 9.34], [-0.36, 5.91, 9.85], [-2.81, 7.87, 10.02], [-2.81, 3.96, 10.02], [-5.33, 1.97, 10.13], [-2.52, 5.92, 10.72], [-1.1, 3.38, 11.06], [-1.1, 0.57, 11.06], [-3.96, 3.41, 11.69], [-3.96, 0.53, 11.69], [-5.39, 5.92, 12.02], [-2.49, 1.97, 12.61], [-5.71, 0.0, 12.72], [-5.71, 3.94, 12.72], [-3.22, 5.92, 12.82], [-0.33, 1.97, 13.42], [-1.76, 4.48, 13.74], [-1.76, 7.36, 13.74], [-4.61, 4.48, 14.4], [-4.61, 7.36, 14.4], [-3.18, 1.97, 14.72], [-0.36, 5.92, 15.32], [-2.86, 0.0, 15.43], [-2.86, 3.94, 15.43], [-5.35, 1.97, 15.53], [-2.53, 5.92, 16.13], [-1.1, 3.41, 16.45], [-1.1, 0.53, 16.45], [-3.96, 3.41, 17.11], [-3.96, 0.53, 17.11], [-5.39, 5.92, 17.43], [-2.49, 1.97, 18.03], [-5.71, 0.0, 18.13], [-5.71, 3.94, 18.13], [-3.22, 5.92, 18.24], [-0.33, 1.97, 18.84], [-1.76, 4.48, 19.16], [-1.76, 7.36, 19.16], [-4.63, 4.44, 19.83], [-4.59, 7.27, 19.77], [-3.18, 1.97, 20.18], [-0.34, 5.93, 20.81], [-2.92, 7.84, 20.81], [-2.86, 3.94, 20.76], [-5.38, 2.1, 21.06], [-2.54, 5.88, 21.47], [-1.11, 3.47, 21.87], [-1.11, 0.26, 21.84], [-3.95, 3.59, 22.54], [-4.05, 0.65, 22.41], [-5.32, 6.06, 23.01], [-2.48, 2.02, 23.27], [-5.68, 0.19, 23.62], [-5.9, 4.13, 23.65], [-2.98, 5.51, 23.55], [-0.32, 1.78, 23.77], [-1.9, 3.77, 24.61], [-1.81, 6.99, 24.71], [-9.34, 3.76, 6.53], [-9.34, 0.18, 6.53], [-11.1, 5.92, 6.8], [-8.35, 1.97, 7.27], [-11.21, 7.85, 7.32], [-11.21, 3.98, 7.31], [-8.82, 5.92, 7.3], [-6.08, 1.97, 7.56], [-7.37, 4.49, 8.38], [-7.36, 7.34, 8.39], [-10.35, 4.36, 9.07], [-10.34, 7.46, 9.07], [-8.9, 1.97, 9.34], [-6.07, 5.91, 9.85], [-8.53, 7.87, 10.02], [-8.53, 3.96, 10.02], [-11.05, 1.97, 10.13], [-8.23, 5.92, 10.72], [-6.82, 3.38, 11.06], [-6.82, 0.57, 11.06], [-9.67, 3.41, 11.69], [-9.67, 0.53, 11.69], [-11.1, 5.92, 12.02], [-8.21, 1.97, 12.61], [0.0, 0.0, 12.72], [0.0, 3.94, 12.72], [-8.94, 5.92, 12.82], [-6.04, 1.97, 13.42], [-7.47, 4.48, 13.74], [-7.47, 7.36, 13.74], [-10.33, 4.48, 14.4], [-10.33, 7.36, 14.4], [-8.9, 1.97, 14.72], [-6.08, 5.92, 15.32], [-8.57, 0.0, 15.43], [-8.57, 3.94, 15.43], [-11.07, 1.97, 15.53], [-8.25, 5.92, 16.13], [-6.82, 3.41, 16.45], [-6.82, 0.53, 16.45], [-9.67, 3.41, 17.11], [-9.67, 0.53, 17.11], [-11.1, 5.92, 17.43], [-8.21, 1.97, 18.03], [0.0, 0.0, 18.13], [0.0, 3.94, 18.13], [-8.94, 5.92, 18.24], [-6.04, 1.97, 18.84], [-7.47, 4.48, 19.16], [-7.47, 7.36, 19.16], [-10.31, 4.57, 19.77], [-10.35, 7.39, 19.83], [-8.89, 1.98, 20.18], [-6.06, 5.91, 20.81], [-8.57, 0.01, 20.76], [-8.64, 3.99, 20.81], [-11.09, 1.85, 21.06], [-8.25, 5.95, 21.47], [-6.83, 3.68, 21.84], [-6.83, 0.48, 21.87], [-9.77, 3.29, 22.41], [-9.66, 0.35, 22.54], [-11.04, 5.77, 23.01], [-8.2, 1.93, 23.27], [-0.18, 7.71, 23.65], [-11.4, 3.76, 23.62], [-8.69, 6.32, 23.55], [-6.03, 2.17, 23.78], [-7.52, 4.85, 24.71], [-7.61, 0.18, 24.61], [-8.85, 2.96, 45.28], [-7.92, 0.99, 43.62], [-6.04, 2.96, 43.74], [-9.16, 2.96, 42.09], [-6.79, 0.99, 41.01], [-8.06, 2.96, 39.46], [-9.87, 0.99, 39.46], [-6.79, 1.0, 37.92], [-9.14, 2.97, 36.82], [-7.87, 1.0, 35.28], [-6.07, 2.97, 35.29], [-9.14, 2.97, 33.75], [-6.79, 1.0, 32.65], [-8.06, 2.96, 31.11], [-9.87, 0.99, 31.11], [-6.87, 0.91, 29.56], [-9.2, 2.89, 28.49], [-8.1, 0.72, 26.82], [-6.28, 2.63, 26.88], [-9.5, 2.83, 25.49], [-3.14, 0.99, 45.28], [-2.2, 6.91, 43.62], [-0.32, 0.99, 43.74], [-3.44, 0.99, 42.09], [-1.08, 6.91, 41.01], [-2.35, 0.99, 39.46], [-4.15, 6.91, 39.46], [-1.08, 6.92, 37.92], [-3.43, 0.99, 36.82], [-2.16, 6.92, 35.28], [-0.35, 1.0, 35.29], [-3.43, 0.99, 33.75], [-1.08, 6.92, 32.65], [-2.35, 0.99, 31.11], [-4.15, 6.91, 31.11], [-1.04, 7.01, 29.55], [-3.48, 1.06, 28.49], [-2.13, 7.13, 26.9], [-0.57, 1.32, 26.88], [-3.79, 1.12, 25.49], [-8.85, 6.91, 45.28], [-7.92, 4.94, 43.62], [-6.04, 6.91, 43.74], [-9.16, 6.91, 42.09], [-6.79, 4.93, 41.01], [-8.06, 6.91, 39.46], [-9.87, 4.94, 39.46], [-6.79, 4.94, 37.92], [-9.14, 6.91, 36.82], [-7.87, 4.95, 35.28], [-6.07, 6.92, 35.29], [-9.14, 6.91, 33.75], [-6.79, 4.95, 32.65], [-8.06, 6.91, 31.11], [-9.87, 4.94, 31.11], [-6.75, 4.83, 29.55], [-9.15, 6.72, 28.48], [-7.85, 4.71, 26.9], [-6.18, 6.87, 26.96], [-10.1, 7.06, 25.67], [-3.14, 4.94, 45.28], [-2.2, 2.96, 43.62], [-0.32, 4.93, 43.74], [-3.44, 4.94, 42.09], [-1.08, 2.96, 41.01], [-2.35, 4.93, 39.46], [-4.15, 2.97, 39.46], [-1.08, 2.97, 37.92], [-3.43, 4.94, 36.82], [-2.16, 2.97, 35.28], [-0.35, 4.94, 35.29], [-3.43, 4.94, 33.75], [-1.08, 2.97, 32.65], [-2.35, 4.93, 31.11], [-4.15, 2.97, 31.11], [-1.15, 3.04, 29.56], [-3.43, 5.12, 28.48], [-2.38, 3.23, 26.82], [-0.46, 4.97, 26.96], [-4.38, 4.78, 25.67]], "largest_force_eV_per_A": 0.069}, "run_times": ["structure search with the learned potential PET-MAD and D3 (220 atoms): 498 s on 16 vCPUs (AMD EPYC).", "r²SCAN+rVV10 potentials and edges of a bulk crystal in our DFT code, 2 runs (8 to 20 atoms): 7 to 13 s each on 16 vCPUs (AMD EPYC).", "HSE06 band edges of a bulk crystal in our DFT code (20 atoms): 14 s on 60 vCPUs (AMD EPYC).", "HSE06 band edges of a bulk crystal in our DFT code (8 atoms): 21 s on 16 vCPUs (AMD EPYC).", "r²SCAN+rVV10 relaxation of a slab in our DFT code, 3 runs (80 to 220 atoms): 41 to 678 s each on 16 vCPUs (Intel Xeon).", "r²SCAN+rVV10 single point of a slab in our DFT code, 3 runs (80 to 220 atoms): 32 to 459 s each on 16 vCPUs (Intel Xeon)."]}